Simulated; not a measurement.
{"property": "segregation of a dopant, solute or vacancy to a planar fault", "host": "W", "host_structure": "bcc", "fault": "top of the slip by 1/2[1 1 -1] on (1 1 2)", "guest": "Ni on a site of W", "series": ["Guests on sites of W at the top of the slip by 1/2[1 1 -1] on (1 1 2) in bcc W"], "definition": "A segregation energy is that of the cell with the guest at a site, less that with it at the reference, 11.1 Å from the fault's middle. A negative one means that the fault binds the guest. The crystal has slipped by 0.43 of the vector, where its energy is highest, so a negative one lowers the barrier to slip.", "method": "r²SCAN, with plane waves and PAW, in a fixed periodic cell of 102 sites, in which the faults lie 22 Å apart and the guest 9.0 Å from its images. The learned potential PET-MAD, which knows no charge, relaxed 15 starts, with the guest or its neighbours pushed off each site. r²SCAN relaxed every atom, from each ideal site, keeping each start's symmetry, with each atomic plane's centre held sideways. The plane waves faded out smoothly about a cutoff of 480 eV, with Gaussian smearing of 0.2 eV, and energies are taken to zero width. It was relaxed on 4×4×1 k-points, and its energy is on 7×7×2. The DFT code's search for lower electronic states ran on each final structure, on the coarser mesh, and included magnetic ones. PBEsol and RPBE repeated the main sites as single points on r²SCAN's structures, at 360 and 360 eV. The structures were scaled by 0.995 for PBEsol and 1.009 for RPBE, which brings the pure host to that functional's own volume. There is no spin–orbit coupling, and no vibration or temperature. Neighbours are listed out to 3.35 Å, or to 1.22 times the nearest one's distance if that is more.", "known_errors": "These segregation energies haven't been checked against measurements. Wider or longer cells, or denser k-meshes, moved the energies of ten substitutional solutes in nonmagnetic elemental metals by 0.005 eV (5%) on average, and at most by 0.02. Larger cells weren't tried in compounds. A search with three times the starts and no symmetry changed one of 13 cases drawn at random, none of them an interstitial, by over 0.01 eV. That was Ni in TiN, by 0.06, which can leave its site in several directions. A metal's expansion is an estimate, corrected by the finer mesh's stress and a guessed stiffness, and can differ by 0.05 Å from its relaxed structure's.", "segregation_energy_on_the_site_nearest_the_fault's_middle_eV": {"r2SCAN": -1.172, "PBEsol": -1.135, "RPBE": -1.06}, "agreement": "The methods agree on the sign. They span 0.112, or 10% of their mean size.", "sites": [{"height_ang": -0.75, "segregation_energy_eV": {"r2SCAN": -1.172, "PBEsol": -1.135, "RPBE": -1.06}, "r2SCAN": {"without_the_guest": {"neighbours_ang": "2 W at 2.713, 5 W at 2.743, 1 W at 2.869, 3 W at 3.168", "bader_charge_e": -0.03}, "neighbours_ang": "1 W at 2.553, 2 W at 2.643, 1 W at 2.652, 1 W at 2.670, 2 W at 2.699, 1 W at 2.972, 1 W at 2.984, 2 W at 3.057", "move_off_the_site_ang": 0.2, "bader_charge_e": -0.5, "segregation_on_the_coarser_mesh_eV": -1.198}}, {"height_ang": -2.04, "segregation_energy_eV": {"r2SCAN": -0.594, "PBEsol": -0.544, "RPBE": -0.528}, "r2SCAN": {"without_the_guest": {"neighbours_ang": "1 W at 2.736, 4 W at 2.743, 2 W at 2.747, 1 W at 2.869, 1 W at 3.162, 4 W at 3.169", "bader_charge_e": 0.03}, "neighbours_ang": "1 W at 2.682, 1 W at 2.687, 2 W at 2.718, 2 W at 2.744, 1 W at 2.775, 1 W at 2.830, 2 W at 3.103, 1 W at 3.107, 1 W at 3.157, 1 W at 3.163", "move_off_the_site_ang": 0.06, "bader_charge_e": -0.37, "segregation_on_the_coarser_mesh_eV": -0.627}}, {"height_ang": -3.34, "segregation_energy_eV": {"r2SCAN": -0.066}, "r2SCAN": {"without_the_guest": {"neighbours_ang": "1 W at 2.732, 2 W at 2.738, 5 W at 2.745, 1 W at 3.158, 2 W at 3.163, 3 W at 3.170", "bader_charge_e": 0.01}, "neighbours_ang": "5 W at 2.719, 2 W at 2.735, 1 W at 2.759, 1 W at 3.104, 2 W at 3.125, 1 W at 3.130, 2 W at 3.139", "move_off_the_site_ang": 0.02, "bader_charge_e": -0.33, "segregation_on_the_coarser_mesh_eV": -0.077}}, {"height_ang": -9.8, "segregation_energy_eV": {"r2SCAN": 0.023}, "r2SCAN": {"without_the_guest": {"neighbours_ang": "8 W at 2.744, 6 W at 3.169", "bader_charge_e": 0.0}, "neighbours_ang": "1 W at 2.723, 2 W at 2.731, 2 W at 2.736, 3 W at 2.742, 1 W at 3.120, 2 W at 3.128, 1 W at 3.134, 2 W at 3.141", "move_off_the_site_ang": 0.01, "bader_charge_e": -0.32, "segregation_on_the_coarser_mesh_eV": 0.025}}, {"height_ang": -11.09, "role": "the reference", "stands_at_eV": 0.0, "r2SCAN": {"without_the_guest": {"neighbours_ang": "8 W at 2.744, 6 W at 3.169", "bader_charge_e": 0.0}, "neighbours_ang": "6 W at 2.735, 2 W at 2.738, 2 W at 3.127, 4 W at 3.134", "move_off_the_site_ang": 0.0, "bader_charge_e": -0.33}}], "relaxation_volume_at_the_reference_from_the_cell's_pressure_r2SCAN_ang3": -3.9, "clean_fault_r2SCAN": {"energy_mJ_per_m2": 2019, "expansion_along_the_normal_ang": 0.19, "volume_for_each_site_ang3": 16.05}, "perfect_crystal_r2SCAN": {"space_group": "Im-3m (229)", "unstrained_cell_to_which_the_indices_refer": {"a_ang": 3.169, "b_ang": 3.169, "c_ang": 3.169, "alpha": 90.0, "beta": 90.0, "gamma": 90.0}, "bulk_modulus_at_fixed_shape_and_sites_GPa": 319}, "structures_r2SCAN": {"about": "The atoms are those nearest the guest, in Å from it, with z along the fault's normal.", "cell_ang": [[0.0, -8.963, 0.0], [8.233, 4.482, 0.0], [0.65, -2.241, 22.181]], "at_a_height_of_-0.75_ang": ["Ni 0.000 0.000 0.000", "W 0.922 -0.002 -2.381", "W -0.888 2.251 -1.057", "W -0.887 -2.256 -1.058", "W -2.644 -0.003 0.206", "W 2.661 -0.002 0.214", "W -0.264 2.136 1.625", "W -0.263 -2.142 1.623", "W -1.792 -0.003 -2.371", "W 0.666 -0.004 2.909", "W 1.824 2.213 -1.054", "W 1.823 -2.219 -1.054", "W -2.089 -0.002 3.026", "W 2.496 2.264 1.719", "W 2.502 -2.270 1.717", "W -2.981 2.193 1.692", "W -2.985 -2.199 1.691", "W 0.018 2.239 -3.652", "W 0.017 -2.246 -3.653", "W 3.656 -0.004 -2.367", "W -3.633 2.244 -1.078", "W -3.631 -2.251 -1.079", "W 0.063 4.476 0.225", "W 3.416 -0.004 2.961", "W -1.159 2.234 4.261", "W -1.159 -2.240 4.260", "W -0.903 -0.003 -4.951", "W 1.574 2.229 4.272", "W 1.575 -2.235 4.271"], "at_the_reference": ["Ni 0.000 0.000 0.000", "W 0.912 0.000 -2.576", "W -0.912 0.000 2.576", "W 0.907 2.237 1.287", "W -0.907 -2.237 -1.287", "W 0.908 -2.237 1.286", "W -0.908 2.237 -1.286", "W 2.738 0.000 -0.001", "W -2.738 0.000 0.001", "W 1.809 0.000 2.551", "W -1.809 0.000 -2.551", "W 1.812 -2.215 -1.276", "W -1.812 2.215 1.276", "W 1.813 2.215 -1.277", "W -1.813 -2.215 1.277", "W 0.000 -2.238 -3.870", "W 3.649 -2.238 1.290", "W -3.649 2.238 -1.290", "W 0.000 2.238 3.870", "W 0.000 2.238 -3.870", "W 3.649 2.239 1.290", "W -3.649 -2.239 -1.290", "W 0.000 -2.238 3.870", "W -3.656 0.000 2.578", "W 3.656 0.000 -2.578", "W 0.000 4.482 0.000"]}, "run_times": ["r²SCAN relaxation of the perfect crystal, in the DFT code (1 atoms): 11 s on 8 vCPUs (AMD EPYC).", "r²SCAN single points of the perfect crystal, in the DFT code (17 atoms): 306 s on 8 vCPUs (AMD EPYC).", "r²SCAN relaxations and single points along a slip, in the DFT code, 2 runs (17 atoms): 165 to 1,400 s each on 16 vCPUs (AMD EPYC).", "a search of a guest's sites and forms on the learned potential PET-MAD (102 atoms): 58 s on 16 vCPUs (AMD EPYC).", "r²SCAN runs of the wide cell without a guest, in the DFT code, 2 runs (102 atoms): 271 to 457 s each on 16 vCPUs (AMD EPYC, Intel Xeon).", "r²SCAN relaxation and single point of a guest at one site, in the DFT code, 5 runs (102 atoms): 1,377 to 3,084 s each on 16 vCPUs (AMD EPYC, Intel Xeon).", "PBEsol search for the perfect crystal's volume, in the DFT code (1 atoms): 5 s on 8 vCPUs (AMD EPYC).", "PBEsol single points on r²SCAN's structures, in the DFT code, 3 runs (102 atoms): 701 to 1,001 s each on 16 vCPUs (AMD EPYC 9755, Intel Xeon 6975P-C, Intel Xeon Platinum 8488C).", "RPBE search for the perfect crystal's volume, in the DFT code (1 atoms): 5 s on 8 vCPUs (AMD EPYC).", "RPBE single points on r²SCAN's structures, in the DFT code, 3 runs (102 atoms): 713 to 1,238 s each on 16 vCPUs (AMD EPYC 9755, Intel Xeon)."]}